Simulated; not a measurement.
{"formula": "Ac3AuSiS7", "space_group": "P6_3", "property": "orbital make-up of the electronic states", "method": {"name": "r²SCAN+rVV10, with Löwdin's projections of the states", "program": "our DFT code", "known_error": "In our tests on 61 crystals, our DFT code and VASP agreed within 0.05 eV on a centre and 1 point on a share nine times in ten, but another choice of orbitals often changes a share by 10 to 60% of itself, and typically moves a centre by 0.1 eV, or by 0.3 for an early metal's d and 0.7 for a metal's p."}, "notes": ["Our DFT code projects the states on free atoms' orbitals, made orthogonal by Löwdin's method, and our own script averages over energy, so counts and shares are approximate.", "A shell's centre is the mean energy of the middle 80% of its filled states, over all its element's atoms, and its marks are the means around their 10% and 90% points. Its count includes its share of the bonds, so a formally empty shell has one too.", "Energies are from the valence-band top, and states are counted down to −12 eV, or −17 for Ac 6d, Si 3p and S 3p. A shell may have gaps between its marks, so its centre is a mean and needn't be a level. Weight in a distant band can pull a mark far out, and the centre too.", "The shares of the highest filled and the lowest empty state are means over any states that are degenerate with them. Those within 0.3 eV can differ, since a flatter band nearby can outweigh that state.", "The rest of the states lies in shells that aren't named, such as most elements' outer s, or in no orbital, as between the atoms. Most metals' empty p shells aren't projected on, so their neighbours' counts and shares take in part of that weight.", "The d shell of Ac is wide enough to take in part of the neighbours' states, so its weight in the filled states can be too high.", "The f shell of Ac is empty in the free atom, so its count is mixed in from other states, and its weight in the filled states depends much on the projection.", "r²SCAN puts the empty f levels of Ac too low, so their share of the lowest empty states can be too high.", "These states are calculated without spin–orbit coupling, which would split Au 5d.", "The remaining notes are on the crystal's structure and ground state.", "The gap in r²SCAN+rVV10 is typically 20 to 30% too narrow, by our tests.", "With spin–orbit coupling a gap in r²SCAN+rVV10 is usually too narrow, so it needn't be nearer the real one than the gap without."], "values": {"filled_shells": {"Au 5d": {"electrons_per_atom": 9.6, "centre_eV": -3.29, "lower_mark_eV": -4.5, "upper_mark_eV": -0.8}, "Ac 6d": {"electrons_per_atom": 1.8, "centre_eV": null, "lower_mark_eV": null, "upper_mark_eV": -1.1}, "Ac 5f": {"electrons_per_atom": 0.5, "centre_eV": -2.4, "lower_mark_eV": -8.1, "upper_mark_eV": -0.5}, "Si 3p": {"electrons_per_atom": 2.2, "centre_eV": null, "lower_mark_eV": null, "upper_mark_eV": -3.5}, "S 3p": {"electrons_per_atom": 4.6, "centre_eV": -2.4, "lower_mark_eV": -4.9, "upper_mark_eV": -0.8}}, "shares_within_0.3_eV_of_the_valence_band_top_percent": {"S 3p": 60, "Au 5d": 26, "Ac 6d": 5, "Ac 5f": 5, "the rest": 4}, "shares_within_0.3_eV_of_the_conduction_band_bottom_percent": {"Ac 6d": 76, "Ac 5f": 6, "S 3p": 4, "Si 3p": 3, "the rest": 12}, "shares_of_the_highest_filled_state_percent": {"Au 5d": 59, "S 3p": 30, "Ac 6d": 2, "Ac 5f": 1, "the rest": 8}, "shares_of_the_lowest_empty_state_percent": {"Ac 6d": 78, "Ac 5f": 5, "Si 3p": 3, "S 3p": 2, "the rest": 11}}, "structure": {"cell": {"a": 10.696, "c": 5.95}, "sites": [["Au", "2a", 0, 0, 0], ["Ac", "6c", 0.1198, 0.3588, 0.0175], ["Si", "2b", "1/3", "2/3", 0.6013], ["S", "2b", "1/3", "2/3", 0.2465], ["S", "6c", 0.0845, 0.2596, 0.5094], ["S", "6c", 0.1226, 0.594, 0.7361]], "relaxed_in": "r²SCAN+rVV10", "starting_structure": "a guess, made by putting other elements into another crystal's structure, and relaxing or resizing it with learned potentials"}, "ground_state": {"method": "r²SCAN+rVV10", "program": "our DFT code", "energy_above_hull_meV_per_atom": 0, "magnetic_order": "none"}, "notes_on_the_results": {"notes": ["Part of Ac 6d lies far down, among the s bands, which pull its lower mark down to −12.5 eV, and can pull its centre too, which comes out at −4.03 eV, so neither is given as a value.", "Part of Si 3p lies far down, among the s bands, which pull its lower mark down to −12.9 eV, and can pull its centre too, which comes out at −6.91 eV, so neither is given as a value."]}, "run_times": {"this_property": ["Our DFT code, r²SCAN+rVV10 single point with density of states (24 atoms, 45 k-points, 360-point k-mesh for the density of states): 2.2 min on 16 vCPUs (Intel Xeon)."]}}